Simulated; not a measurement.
{"material": "amorphous Si₄₄Al₃₄Mg₂₂ oxide", "family": "silicate, aluminate and oxynitride glasses", "design": {"Al": 34, "Mg": 22, "Sr": 0, "La": 0, "Y": 0, "Sc": 0, "Ta": 0, "Ti": 0, "nitrogen": 0}, "nominal_atomic_percent": {"Si": 16.86, "Al": 13.03, "Mg": 8.43, "O": 61.69}, "method": "One small cell of this glass, which a learned potential quenched from the melt. r²SCAN in the DFT code relaxed the atoms without spin, in a cell whose volume the potential had set, and HSE06 was run on the result. A gap lies between a cell's highest filled and lowest empty levels at Γ, so tail and defect states count. The formation energy is from the elements' crystals and O₂ and N₂ molecules, with no correction. The quench is many orders of magnitude faster than any real melt's, and the glass has no hydrogen or pores, so a deposited film may be denser or lighter. This composition may crystallise or unmix when it is really melted.", "check_against_measurements": "None of these values has been checked against measurements.", "atoms_in_the_cell": {"Al": 10, "Mg": 7, "O": 50, "Si": 14}, "shows_crystalline_order": false, "formation_energy_ev_per_atom": -2.963, "r2scan_gap_ev": 3.819, "hse06_gap_ev": 4.911, "relaxation": {"converged": true, "steps": 5, "energy_change_ev": -0.068, "largest_force_left_ev_per_angstrom": 0.048}, "structure_from_the_learned_potential": {"cubic_cell_side_angstrom": 10.177, "positions_angstrom": {"Al": [[4.171, 7.104, 0.65], [1.916, 5.872, 1.575], [1.295, 8.034, 9.362], [6.06, 5.215, 4.137], [6.227, 6.521, 9.149], [3.734, 8.954, 3.312], [1.036, 0.515, 2.387], [7.62, 3.113, 1.014], [6.725, 0.134, 1.03], [8.984, 7.053, 7.746]], "Mg": [[9.318, 5.731, 0.031], [7.047, 1.701, 6.849], [2.04, 3.04, 9.877], [6.802, 2.147, 4.009], [9.541, 9.894, 5.409], [1.509, 0.584, 8.471], [7.188, 9.176, 4.106]], "O": [[6.079, 6.691, 0.76], [5.508, 1.605, 5.578], [8.848, 3.961, 2.026], [2.932, 7.842, 4.392], [7.634, 9.695, 9.84], [7.265, 1.625, 1.866], [8.548, 3.414, 9.704], [7.917, 6.615, 9.049], [4.282, 8.131, 1.959], [4.784, 7.654, 9.053], [0.237, 6.782, 8.77], [5.716, 5.083, 8.412], [8.612, 3.321, 7.058], [3.121, 0.531, 5.253], [0.803, 6.755, 2.583], [9.135, 8.393, 4.009], [2.542, 1.088, 10.095], [6.764, 6.603, 3.335], [6.929, 8.945, 2.149], [8.713, 8.791, 7.414], [1.333, 4.186, 3.096], [2.356, 7.083, 0.297], [8.679, 7.127, 1.594], [8.617, 5.991, 6.447], [9.895, 4.237, 5.029], [2.53, 8.92, 8.433], [0.735, 0.721, 4.103], [4.73, 9.504, 6.995], [8.653, 1.125, 8.163], [7.255, 4.153, 4.984], [3.73, 3.609, 9.256], [7.84, 0.669, 5.033], [1.893, 2.825, 5.318], [0.255, 9.24, 1.87], [2.864, 0.226, 2.394], [3.721, 5.297, 1.486], [5.904, 3.756, 0.54], [3.498, 7.108, 6.836], [5.156, 9.513, 4.319], [0.639, 2.525, 8.619], [0.161, 9.5, 9.305], [5.566, 3.898, 3.022], [2.09, 5.477, 5.311], [4.654, 5.781, 4.92], [0.858, 0.579, 6.585], [5.039, 0.444, 0.78], [6.086, 2.418, 8.363], [3.679, 2.615, 1.666], [0.888, 4.595, 0.731], [0.611, 2.08, 1.661]], "Si": [[4.667, 0.247, 5.608], [8.575, 4.504, 5.893], [8.808, 9.755, 8.759], [9.855, 7.916, 2.615], [1.664, 1.214, 5.35], [3.61, 1.035, 1.101], [7.051, 7.326, 1.935], [3.322, 6.571, 5.299], [4.655, 3.916, 1.675], [3.898, 8.323, 7.794], [5.288, 3.638, 8.967], [1.289, 4.221, 4.75], [0.256, 3.617, 1.969], [9.237, 2.657, 8.439]]}}, "structure_relaxed_by_dft": {"cubic_cell_side_angstrom": 10.177, "positions_angstrom": {"Al": [[4.179, 7.118, 0.644], [1.932, 5.864, 1.578], [1.314, 8.035, 9.355], [6.056, 5.214, 4.145], [6.242, 6.489, 9.149], [3.74, 8.957, 3.313], [1.028, 0.524, 2.372], [7.614, 3.099, 1.019], [6.725, 0.13, 1.034], [8.987, 7.048, 7.76]], "Mg": [[9.329, 5.779, 0.066], [7.018, 1.669, 6.874], [2.033, 3.086, 9.828], [6.788, 2.151, 4.036], [9.555, 9.941, 5.384], [1.507, 0.602, 8.466], [7.202, 9.194, 4.112]], "O": [[6.077, 6.674, 0.76], [5.489, 1.62, 5.605], [8.84, 3.982, 2.014], [2.92, 7.855, 4.387], [7.661, 9.687, 9.861], [7.263, 1.619, 1.889], [8.543, 3.373, 9.713], [7.931, 6.604, 9.064], [4.284, 8.097, 1.985], [4.802, 7.64, 9.034], [0.245, 6.785, 8.78], [5.763, 5.05, 8.4], [8.575, 3.327, 7.083], [3.111, 0.509, 5.223], [0.796, 6.759, 2.553], [9.136, 8.409, 4.008], [2.542, 1.133, 10.078], [6.768, 6.602, 3.349], [6.921, 8.942, 2.164], [8.706, 8.777, 7.434], [1.304, 4.174, 3.096], [2.371, 7.08, 0.298], [8.665, 7.138, 1.596], [8.611, 5.994, 6.452], [9.891, 4.215, 5.053], [2.553, 8.928, 8.437], [0.733, 0.749, 4.09], [4.728, 9.5, 6.972], [8.654, 1.108, 8.148], [7.249, 4.152, 5.001], [3.736, 3.642, 9.266], [7.836, 0.674, 5.064], [1.909, 2.83, 5.325], [0.254, 9.238, 1.877], [2.852, 0.21, 2.361], [3.727, 5.29, 1.507], [5.908, 3.744, 0.533], [3.487, 7.101, 6.832], [5.166, 9.531, 4.306], [0.631, 2.535, 8.595], [0.181, 9.504, 9.294], [5.586, 3.905, 3.025], [2.076, 5.492, 5.277], [4.656, 5.808, 4.912], [0.872, 0.58, 6.573], [5.037, 0.433, 0.767], [6.045, 2.368, 8.385], [3.719, 2.6, 1.688], [0.894, 4.592, 0.724], [0.572, 2.079, 1.643]], "Si": [[4.664, 0.257, 5.591], [8.563, 4.498, 5.917], [8.822, 9.75, 8.766], [9.843, 7.919, 2.618], [1.667, 1.223, 5.335], [3.613, 1.041, 1.091], [7.034, 7.327, 1.948], [3.312, 6.581, 5.29], [4.672, 3.911, 1.677], [3.907, 8.321, 7.779], [5.29, 3.62, 8.966], [1.286, 4.211, 4.749], [0.242, 3.616, 1.949], [9.226, 2.639, 8.437]]}}, "run_times": ["a learned potential's quench at 7 K/ps in LAMMPS, 4 melts to a run, 4 runs (397 to 402 atoms): 4,664 to 4,735 s each on 4 vCPUs (AMD EPYC).", "a learned potential's quench of 6 small cells in LAMMPS (78 atoms): 247 s on 4 vCPUs (AMD EPYC).", "r²SCAN relaxation, 6 runs (76 to 81 atoms): 17 to 38 s each on 16 vCPUs (AMD EPYC).", "r²SCAN single point, 6 runs (76 to 81 atoms): 9 to 11 s each on 16 vCPUs (AMD EPYC).", "HSE06 single point, 6 runs (76 to 81 atoms): 19 to 29 s each on 16 vCPUs (AMD EPYC, Intel Xeon)."]}